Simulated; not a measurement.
{"property": "cleavage", "host": "TiO2", "host_structure": "rutile-type", "plane": "(0 0 1)", "series": ["The cleavage of rutile-type TiO2", "The cleavage of rutile-type crystals on (0 0 1)"], "definition": "The work of separation is the energy to part the crystal at a cut, per unit area, and so is the sum of the two new faces' energies. The rigid one moves the two sides apart with no atom relaxed, and the traction is its slope with the opening. The cut is the one with the lowest relaxed work that was found in the plane's own cell, and the lowest work also counts any wider cell that was searched. Griffith's toughness is the stress intensity at which a sharp mode-I crack on this plane releases the lowest work, by anisotropic elasticity in plane strain. It is given as a range over the directions of the crack's front. It leaves out lattice trapping and plastic flow, so a ductile metal's real toughness is far higher. The z axis is the plane's normal, so a slab's upper face is (0 0 1).", "method": "r²SCAN in VASP 6.6.1 (a patched build), on 36 atoms that are 17.7 Å thick, in a cell of 4.60 × 4.60 Å, with about 12.5 Å of vacuum once they're apart. The learned potential PET-MAD ranked 7 cuts of the plane's own cell, and searched the lowest for other forms, in 44 relaxations from shakes and bursts of heat. It searched 2 doubled cells likewise, for reconstructions and stepped cuts, in 2082 more. r²SCAN then relaxed the starts that are listed, and every value and structure here is DFT's. No atom was added or removed, and a reconstruction of a longer period would be missed. Forms in which N or O pairs as in a molecule were left out, where there was any other. Proposed forms in which a layer peels off were left out, since in a metastable crystal they begin another phase. So were clean faces on which the search's heat or hard shakes had put an atom on another element's site, or sunk one metal below another, which takes diffusion. The slab's middle, with 12 of its atoms, was held as in the crystal. The rest was relaxed on 16 k-points, and the energy is on 25 k-points, with Gaussian smearing of 0.07 eV and, where its faces differ, a dipole correction. A relaxation had that only if the slab has a gap and its two vacuum levels differ by over 1 eV. The closed cell has the same points in the plane, and its cut was opened by lengthening its third vector. All values are from plane waves to 600 eV and the PAW datasets Ti_sv_GW and O_GW_new. Stresses were corrected for the basis's Pulay stress. Moments, parallel on each face, were tried on the atoms that lose bonds, in the rigid cut and in any low slab with a gap under 0.6 eV. A magnetic state is given if it's over 4 meV lower, so where moments are just setting in, a traction can be too high by a few per cent of the peak. PBEsol and r²SCAN+rVV10 repeated the key energies, and the traction at r²SCAN's peak, as single points on its structures, strained to their own lattices, but for r²SCAN+rVV10, which is on r²SCAN's. HSE06 repeated the relaxed work on the unstrained structures and 16 k-points, with r²SCAN's change to the finer mesh added. The other functionals had the starting moments of r²SCAN's magnetic states, and tried no others. Bader's charges are from critic2. Neighbours are listed out to 2.38 Å, or to 1.22 times the nearest one's distance if that is more, and gaps are those on the k-mesh. There is no spin–orbit coupling, zero-point motion or temperature.", "known_errors": "On the cases calculated so far, the main method missed its check against published measurements, most of them taken from abstracts or at second hand: Griffith's toughness was off by 31% (0.18 MPa√m) at the median of 37 measured planes of brittle crystals, and too low in 25, and the order was right in 92% of the pairs whose measurements differ by over 30%. The plane of lowest toughness was one that is seen to cleave most readily in 36 of 47 crystals. In a sample of planes, a finer k-mesh or a thicker slab moved the work by under 1%, but by 3% where a face reconstructs deeply. Single points in a second code, our DFT code, on the same structures gave most works within 2%, and all within about 4%. With dispersion a slab still attracts its images: twice the vacuum raised such functionals' works by up to 0.013 J/m², which is 3% of a layered crystal's. A harder search of the wider cells was then added wherever a wider form competes, except in metallic elements, but such a plane may have a still lower one. The traction is that of the cut of the lowest rigid work, and on the learned potential another cut's peak is over 10% lower in 4% of planes.", "doubts": ["Some of these results are doubtful; see the notes after them."], "rigid_work_of_separation_J_per_m2": {"r2SCAN": 5.48, "PBEsol": 5.13, "r2SCAN+rVV10": 5.9}, "relaxed_work_of_separation_J_per_m2": {"r2SCAN": 3.23, "PBEsol": 2.98, "r2SCAN+rVV10": 3.68, "HSE06": 3.07}, "relaxed_work_of_separation_in_a_wider_cell_J_per_m2": {"r2SCAN": 2.98, "PBEsol": 2.73, "r2SCAN+rVV10": 3.45, "HSE06": 2.74}, "agreement_on_the_lowest_work": "The methods span 0.72 J/m², or 24% of their mean size.", "peak_traction_GPa": {"r2SCAN": 40.4, "PBEsol": 38.8, "r2SCAN+rVV10": 41.8}, "agreement_on_the_traction": "The methods span 3 GPa, or 7% of their mean size.", "opening_at_the_peak_r2SCAN_ang": 0.49, "Griffith_toughness_r2SCAN_MPa_sqrt_m": [1.07, 1.11], "stiffness_along_the_normal_r2SCAN_GPa": 517, "cut": {"bonds_broken_in_the_cell": "4 Ti–O of 1.95 Å", "outermost_atoms": "1 Ti + 2 O on both faces", "gap_between_its_atomic_planes_ang": 1.48, "bonds_broken_per_nm2": 18.9, "rigid_work_per_broken_bond_r2SCAN_eV": 1.81}, "perfect_crystal_r2SCAN": {"space_group": "P4_2/mnm (136)", "conventional_cell_to_which_the_indices_refer": {"a_ang": 4.597, "c_ang": 2.953}, "gap_eV": 2.21, "atoms": [{"element": "Ti", "neighbours_ang": "4 O at 1.947, 2 O at 1.981", "bader_charge_e": 2.37}, {"element": "O", "neighbours_ang": "2 Ti at 1.947, 1 Ti at 1.981", "bader_charge_e": -1.18}]}, "rigid_opening_r2SCAN": {"columns": ["opening_ang", "energy_J_per_m2", "traction_GPa", "gap_eV"], "rows": ["0 | 0.0 | -0.02 | 2.21", "0.15 | 0.202 | 24.4 | 2.17", "0.3 | 0.673 | 36.3 | 2.14", "0.45 | 1.255 | 40.2 | 2.13", "0.49 | 1.417 | 40.4 | 2.12", "0.6 | 1.859 | 39.4 | 2.12", "0.8 | 2.609 | 34.9 | 2.1", "1.05 | 3.388 | 27.4 | 2.08", "1.4 | 4.177 | 17.9 | 1.94", "1.9 | 4.835 | 9.11 | 1.82", "2.6 | 5.245 | 3.33 | 1.74", "3.6 | 5.427 | 0.72 | 1.7", "apart | 5.479 | – | 1.7"]}, "starts_on_the_coarser_mesh_r2SCAN": [{"start": "the rigid cut", "work_J_per_m2": 3.23, "ended": "as the one given"}, {"start": "a shake of the best", "work_J_per_m2": 3.23}, {"start": "the potential's lowest", "cells": 2, "cut": "another, which is stepped", "work_J_per_m2": 2.98, "ended": "as the one given"}, {"start": "the potential's lowest", "cells": 2, "cut": "another, which is stepped", "work_J_per_m2": 3.0}, {"start": "a shake of the best", "cells": 2, "cut": "another, which is stepped", "work_J_per_m2": 2.98}], "relaxed_slab_r2SCAN": {"slab_gap_eV": 2.05, "ionisation_energy_of_the_highest_filled_level_which_may_be_a_surface_state_eV": 5.79, "outermost_atoms_of_either_face": [{"element": "O", "depth_ang": 0.0, "moved_outwards_ang": 0.08, "moved_sideways_ang": 0.12, "neighbours_ang": "1 Ti at 1.848, 1 Ti at 1.890", "bader_charge_e": -1.14}, {"element": "Ti", "depth_ang": 0.33, "moved_outwards_ang": -0.24, "moved_sideways_ang": 0.0, "neighbours_ang": "2 O at 1.777, 2 O at 1.890", "bader_charge_e": 2.22}, {"element": "Ti", "depth_ang": 1.22, "moved_outwards_ang": 0.34, "moved_sideways_ang": 0.0, "neighbours_ang": "2 O at 1.848, 2 O at 1.980, 2 O at 2.190", "bader_charge_e": 2.33}, {"element": "O", "depth_ang": 1.54, "moved_outwards_ang": 0.02, "moved_sideways_ang": 0.03, "neighbours_ang": "1 Ti at 1.777, 1 Ti at 1.980, 1 Ti at 2.070", "bader_charge_e": -1.14}], "structure": {"cell_ang": [[4.597, 0.0, 0.0], [0.0, 4.597, 0.0], [0.0, 0.0, 28.7]], "atoms_ang": ["Ti 0.000 0.000 6.493", "O -1.316 -1.316 6.167", "O -3.280 -3.280 6.167", "Ti -2.298 -2.298 7.385", "O -0.917 -3.680 7.707", "O -3.680 -0.917 7.707", "Ti 0.000 0.000 9.320", "O -1.390 -1.390 9.159", "O -3.206 -3.206 9.159", "Ti -2.298 -2.298 10.557", "O -0.899 -3.698 10.659", "O -3.698 -0.899 10.659", "Ti 0.000 0.000 12.156", "O -1.401 -1.401 12.156", "O -3.196 -3.196 12.156", "Ti -2.298 -2.298 13.632", "O -0.898 -3.699 13.632", "O -3.699 -0.898 13.632", "Ti 0.000 0.000 15.108", "O -1.401 -1.401 15.108", "O -3.196 -3.196 15.108", "Ti -2.298 -2.298 16.585", "O -0.898 -3.699 16.585", "O -3.699 -0.898 16.585", "Ti 0.000 0.000 18.183", "O -1.399 -1.399 18.081", "O -3.197 -3.197 18.081", "Ti -2.298 -2.298 19.420", "O -0.908 -3.689 19.581", "O -3.689 -0.908 19.581", "Ti 0.000 0.000 21.355", "O -1.382 -1.382 21.033", "O -3.215 -3.215 21.033", "Ti -2.298 -2.298 22.247", "O -0.982 -3.615 22.573", "O -3.615 -0.982 22.573"]}}, "slab_in_the_wider_cell_r2SCAN": {"cell": "4.60 × 9.19 Å", "sort": "a stepped cut, which shares the atoms otherwise between the sides", "slab_gap_eV": 2.39, "ionisation_energy_of_the_highest_filled_level_which_may_be_a_surface_state_eV": 6.34, "outermost_atoms_of_either_face": [{"element": "O", "depth_ang": 0.0, "neighbours_ang": "1 Ti at 1.847, 1 Ti at 1.899", "bader_charge_e": -1.16}, {"element": "O", "depth_ang": 0.01, "neighbours_ang": "1 Ti at 1.857, 1 Ti at 1.890", "bader_charge_e": -1.16}, {"element": "Ti", "depth_ang": 0.31, "neighbours_ang": "2 O at 1.777, 2 O at 1.895", "bader_charge_e": 2.21}, {"element": "Ti", "depth_ang": 1.47, "neighbours_ang": "2 O at 1.816, 1 O at 1.847, 1 O at 2.055, 1 O at 2.132", "bader_charge_e": 2.29}, {"element": "O", "depth_ang": 1.47, "neighbours_ang": "1 Ti at 1.815, 1 Ti at 1.828", "bader_charge_e": -1.07}], "structure": {"cell_ang": [[4.597, 0.0, 0.0], [0.0, 9.194, 0.0], [0.0, 0.0, 30.2]], "atoms_ang": ["Ti -2.285 -2.301 6.547", "O -0.928 -3.581 6.244", "O -3.647 -1.015 6.233", "Ti -2.329 2.327 8.917", "O -0.914 0.876 9.163", "O -3.686 3.729 9.160", "Ti 0.272 -0.134 7.707", "O -1.406 -1.320 7.740", "O -3.175 -3.264 7.746", "Ti -0.256 4.725 7.731", "O -1.305 3.244 7.714", "O -3.304 1.367 7.704", "Ti -2.299 -2.296 9.404", "O -0.907 -3.656 9.215", "O -3.684 -0.927 9.210", "Ti -2.305 2.293 12.108", "O -0.913 0.907 12.154", "O -3.681 3.687 12.153", "Ti -0.040 0.182 10.637", "O -1.397 -1.395 10.703", "O -3.193 -3.194 10.700", "Ti -0.008 4.446 10.690", "O -1.385 3.185 10.662", "O -3.215 1.413 10.662", "Ti -2.332 -2.265 12.216", "O -0.881 -3.721 12.154", "O -3.700 -0.889 12.168", "Ti -2.298 2.298 15.108", "O -0.898 0.898 15.108", "O -3.699 3.699 15.108", "Ti 0.000 0.000 13.632", "O -1.401 -1.401 13.632", "O -3.196 -3.196 13.632", "Ti 0.000 4.597 13.632", "O -1.401 3.196 13.632", "O -3.196 1.401 13.632", "Ti -2.298 -2.299 15.108", "O -0.898 -3.699 15.108", "O -3.699 -0.898 15.108", "Ti -2.264 2.265 18.000", "O -0.897 0.889 18.049", "O -3.716 3.721 18.062", "Ti 0.000 0.000 16.585", "O -1.401 -1.401 16.585", "O -3.196 -3.196 16.585", "Ti 0.000 4.597 16.585", "O -1.401 3.196 16.585", "O -3.196 1.401 16.585", "Ti -2.292 -2.293 18.108", "O -0.915 -3.687 18.063", "O -3.684 -0.907 18.062", "Ti -2.298 2.296 20.813", "O -0.913 0.927 21.006", "O -3.690 3.656 21.001", "Ti 0.040 -0.183 19.579", "O -1.381 -1.413 19.554", "O -3.212 -3.185 19.555", "Ti 0.008 4.748 19.527", "O -1.404 3.194 19.516", "O -3.200 1.395 19.513", "Ti -2.268 -2.327 21.299", "O -0.911 -3.729 21.056", "O -3.683 -0.876 21.053", "Ti -2.312 2.301 23.669", "O -0.950 1.015 23.983", "O -3.669 3.581 23.972", "Ti -0.272 0.134 22.509", "O -1.293 -1.367 22.512", "O -3.292 -3.244 22.502", "Ti 0.256 4.468 22.486", "O -1.421 3.264 22.470", "O -3.191 1.320 22.476"]}}, "notes_on_the_results": {"doubts": ["The narrow slab's relaxation reaches its held middle, whose bonds changed by up to 3.1% and whose forces reach 1.7 eV/Å. So a thicker slab may give a lower work.", "The wider slab's relaxation reaches its held middle, whose bonds changed by up to 2.3% and whose forces reach 0.9 eV/Å. So a thicker slab may give a lower work."]}, "run_times": ["r²SCAN relaxation of the crystal, in VASP (6 atoms): 274 s on 16 vCPUs (AMD EPYC).", "a search of cuts and their faces on the learned potential PET-MAD (36 atoms): 209 s on 16 vCPUs (AMD EPYC).", "r²SCAN relaxation of a slab, in VASP, 4 runs (36 to 72 atoms): 1,813 to 10,128 s each on 32 vCPUs (AMD EPYC, Intel Xeon).", "r²SCAN relaxation of a slab, from a shake, in VASP, 2 runs (36 to 72 atoms): 2,702 to 9,986 s each on 32 vCPUs (AMD EPYC).", "r²SCAN single point of the closed cell, in VASP, 2 runs (36 atoms): 153 to 287 s each on 32 vCPUs (AMD EPYC).", "r²SCAN single point of a slab, in VASP, 7 runs (36 to 72 atoms): 481 to 5,306 s each on 32 vCPUs (AMD EPYC, Intel Xeon).", "r²SCAN single point of a partly opened cut, in VASP, 11 runs (36 atoms): 156 to 533 s each on 32 vCPUs (AMD EPYC, Intel Xeon).", "PBEsol relaxation of the crystal, in VASP (6 atoms): 53 s on 16 vCPUs (AMD EPYC).", "PBEsol single point of the closed cell, in VASP (36 atoms): 226 s on 32 vCPUs (AMD EPYC).", "PBEsol single point of a slab, in VASP, 4 runs (36 to 72 atoms): 289 to 2,082 s each on 32 vCPUs (AMD EPYC).", "PBEsol single point of a partly opened cut, in VASP (36 atoms): 128 s on 32 vCPUs (AMD EPYC).", "r²SCAN+rVV10 single point of the closed cell, in VASP (36 atoms): 182 s on 32 vCPUs (AMD EPYC).", "r²SCAN+rVV10 single point of a slab, in VASP, 4 runs (36 to 72 atoms): 336 to 2,557 s each on 32 vCPUs (AMD EPYC).", "r²SCAN+rVV10 single point of a partly opened cut, in VASP (36 atoms): 226 s on 32 vCPUs (AMD EPYC).", "HSE06 single point of the closed cell, in VASP (36 atoms): 8,505 s on 32 vCPUs (AMD EPYC).", "HSE06 single point of a slab, in VASP, 3 runs (36 to 72 atoms): 12,085 to 21,806 s each on 32 vCPUs (AMD EPYC).", "a search of faces in a wider cell on the learned potential PET-MAD, 4 runs (72 atoms): 1,930 to 6,760 s each on 16 vCPUs (AMD EPYC, Intel Xeon).", "r²SCAN phonons and stiffness of the unstrained crystal, in VASP (24 atoms): 652 s on 32 vCPUs (AMD EPYC)."]}